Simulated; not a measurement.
{"formula": "Y3Te4", "space_group": "C2/m", "property": "orbital make-up of the electronic states", "method": {"name": "r²SCAN+rVV10, with Löwdin's projections of the states", "program": "our DFT code", "known_error": "In our tests on 61 crystals, our DFT code and VASP agreed within 0.05 eV on a centre and 1 point on a share nine times in ten, but another choice of orbitals often changes a share by 10 to 60% of itself, and typically moves a centre by 0.1 eV, or by 0.3 for an early metal's d and 0.7 for a metal's p."}, "notes": ["Our DFT code projects the states on free atoms' orbitals, made orthogonal by Löwdin's method, and our own script averages over energy, so counts and shares are approximate.", "A shell's centre is the mean energy of the middle 80% of its filled states, over all its element's atoms, and its marks are the means around their 10% and 90% points. Its count includes its share of the bonds, so a formally empty shell has one too.", "Energies are from the Fermi level, and states are counted down to −17 eV. A shell may have gaps between its marks, so its centre is a mean and needn't be a level. Weight in a distant band can pull a mark far out, and the centre too.", "Densities of states are of both spins, and are converged to about 5%, except beside narrow peaks and in dips. Those at the Fermi level are averaged over about 0.1 eV, so beside a steep edge they take in its tail.", "The rest of the states lies in shells that aren't named, such as most elements' outer s, or in no orbital, as between the atoms. Most metals' empty p shells aren't projected on, so their neighbours' counts and shares take in part of that weight.", "The d shell of Y is wide enough to take in part of the neighbours' states, so its weight in the filled states and at the Fermi level can be too high.", "These states are calculated without spin–orbit coupling, which would split Te 5p."], "caution": "The crystal's structure or ground state is in some doubt; see the notes after the results.", "structure": {"cell": {"a": 14.301, "b": 4.326, "c": 7.466, "beta": 100.57}, "sites": [["Y", "2a", 0, 0, 0], ["Y", "4i", 0.253, 0, 0.7457], ["Te", "4i", 0.1211, 0, 0.3774], ["Te", "4i", 0.377, 0, 0.1341]], "relaxed_in": "r²SCAN+rVV10", "starting_structure": "a guess, made by putting other elements into another crystal's structure, and relaxing or resizing it with learned potentials"}, "values": {"filled_shells": {"Y 4d": {"electrons_per_atom": 2.0, "centre_eV": null, "lower_mark_eV": null, "upper_mark_eV": -0.8}, "Te 5s": {"electrons_per_atom": 1.7, "centre_eV": -12.04, "lower_mark_eV": -12.6, "upper_mark_eV": -11.1}, "Te 5p": {"electrons_per_atom": 4.6, "centre_eV": -3.64, "lower_mark_eV": -5.0, "upper_mark_eV": -2.4}}, "states_at_the_fermi_level_per_eV_per_atom": 0.31, "mean_states_per_eV_per_atom_in_ranges_from_the_fermi_level": {"−1.5 to 0 eV": 0.095, "−0.3 to 0 eV": 0.26, "0 to 0.3 eV": 0.35, "0 to 1.5 eV": 0.6}, "shares_at_the_fermi_level_percent": {"Y 4d": 83, "Te 5p": 11, "the rest": 5}, "states_at_the_fermi_level_per_eV_per_atom_of_its_element": {"Y 4d": 0.6, "Te 5s": 0.002, "Te 5p": 0.059}}, "ground_state": {"method": "r²SCAN+rVV10", "program": "our DFT code", "energy_above_hull_meV_per_atom": 0, "magnetic_order": "none"}, "notes_on_the_results": {"notes": ["Part of Y 4d lies far down, among the s bands, which pull its lower mark down to −9.6 eV, and can pull its centre too, which comes out at −3.75 eV, so neither is given as a value.", "Within 1.5 eV of the Fermi level the density of states, per eV and atom and averaged over about 0.1 eV, is highest (1.02) at the upper end of that range. Unaveraged, it is under 0.002, as in a gap or a very light band, from about −1.53 to −0.88 eV.", "The remaining notes are on the crystal's structure and ground state.", "Only estimates put some other structures of this formula higher, so one may still be lower. They rest partly on a stored DFT result in our DFT code's r²SCAN, shifted by a fit to the scale of our DFT code's r²SCAN+rVV10, and partly on structures that a learned potential relaxed, and DFT didn't."]}, "run_times": {"this_property": ["Our DFT code, r²SCAN+rVV10 single point with density of states (7 atoms, 405 k-points, 2,304-point k-mesh for the density of states): 51 s on 16 vCPUs (AMD EPYC)."]}}